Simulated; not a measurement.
{"formula": "Ca3LaRhO6", "space_group": "R-3c", "property": "elastic stiffness", "method": {"name": "r²SCAN, from the stresses under strains of about 1% with the atoms relaxed, at 0 K", "program": "dft", "known_error": "In our tests of r²SCAN on semiconductors and insulators without moments, the bulk modulus was typically 6% from the measured one (167 crystals), and the shear modulus 4%, mostly too high (57)."}, "notes": ["The constants are the independent ones, in Voigt's notation, with x along a and y in the plane of a and b.", "The first three moduli are a polycrystal's, as Hill's means of Reuss's and Voigt's bounds, and they give the sound speeds and the Debye temperature. The hydrostatic bulk modulus is a single crystal's, in the limit of zero pressure. The minimum conductivity is Cahill's estimate of what vibrations alone would carry in the same solid fully disordered, at high temperature, and isn't the crystal's.", "An elastically stable crystal can still have unstable vibrations.", "The remaining notes are on the crystal's structure and ground state.", "In our tests on compounds of Rh, Ir, Pd, Pt or Au with oxygen or a halogen, the gap in r²SCAN was typically 30 to 50% narrower than HSE06's, which may itself be too wide."], "structure": {"cell": {"a": 9.388, "c": 11.453}, "sites": [["Ca", "18e", 0.3717, 0, 0.25], ["La", "6a", 0, 0, 0.25], ["Rh", "6b", 0, 0, 0], ["O", "36f", 0.0356, 0.1974, 0.3973]], "relaxed_in": "r²SCAN", "starting_structure": "a guess, made by putting other elements into a known structure and scaling its cell"}, "values": {"bulk_modulus_GPa": 120, "shear_modulus_GPa": 39.6, "young_modulus_GPa": 107, "poisson_ratio": 0.35, "elastically_stable": true, "elastic_constants_GPa": {"C11": 149, "C12": 95.5, "C13": 89.2, "C33": 258, "C44": 50.1, "C14": 11.4}, "density_g_per_cm3": 5.22, "hydrostatic_bulk_modulus_GPa": 117, "bulk_modulus_bounds_GPa": [117, 123], "shear_modulus_bounds_GPa": [35.1, 44.2], "universal_anisotropy_index": 1.3, "bulk_over_shear_modulus": 3.02, "young_moduli_along_x_y_z_GPa": [76.3, 76.3, 193], "linear_compressibilities_along_x_y_z_per_TPa": [3.58, 3.58, 1.4], "longitudinal_sound_speed_km_per_s": 5.75, "transverse_sound_speed_km_per_s": 2.76, "mean_sound_speed_km_per_s": 3.1, "debye_temperature_K": 390, "minimum_lattice_thermal_conductivity_W_per_m_K": 1.1}, "ground_state": {"method": "r²SCAN", "program": "dft", "energy_above_hull_meV_per_atom": 104, "magnetic_order": "none"}, "run_times": {"this_property": ["r²SCAN relaxation in a fixed cell for the elastic constants, 5 runs (22 atoms, 54 k-points): from 5 s (1 step) to 15 s (5 steps) on 16 vCPUs (AMD EPYC), summing to 61 s."]}}